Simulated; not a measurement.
{"material": "I4/mmm Pr₂O₂Te(101) on P6₃/mmc YCuO₂(10-10)", "family": "junctions of semiconductors and insulators", "design": {"substrate": "YCuO2", "film": "Pr2O2Te", "fit": 1}, "method": "One abrupt interface between two stoichiometric slabs in vacuum, at 0 K, with the film strained to the substrate. Indices are on the axes of each space group's standard setting. Each crystal was relaxed beforehand in r²SCAN+rVV10 in VASP. The learned potential PET-MAD ranked its faces and endings, and with D3 chose the arrangement, and but for magnetic metals and some other magnets set the film's thinning and inner displacements and each slab's far face, which DFT holds as they are. r²SCAN+rVV10 in our DFT code (PAW, 480 eV, dipole correction) relaxed up to 6 Å on each side of the interface, and the same atoms of each slab alone, for up to three pairs of endings. The values are those of the pair with the highest work of separation less the cost of its two cuts, which is the potential's less what the bare slabs gain in DFT. Band edges are those of the unstrained bulk crystals in HSE06, plus any spin–orbit shift from r²SCAN in VASP, lined up by the atoms' potentials in each slab's middle, and followed to the interface along any field there.", "check_against_measurements": {"summary": "The valence offsets were compared with published measurements on 103 pairs, whatever face was measured, and the conduction offsets on 40, many of them derived from measured gaps. They were 0.91 and 0.93 eV off (root mean square). Half of the valence offsets were within 0.38 eV, but 19 missed by over 1 eV, and the worst by 3.9 eV. Sorted afterwards, those with a face that is said to be made neutral by a partly filled plane, or with a warning of a field, did no better than predicting no change, and those with a gap of over 6 eV were about 1.2 eV off. The work and the dipole are unchecked. About a fifth of the library was added after this comparison: most of its magnets, ordered alloys and semimetals, every crystal of over 24 atoms, and those with Pr, Nd or a noble gas.", "properties": {"valence offset": {"bar": "missed, with a mean error in a change of 0.92 eV, against a bar of 0.35 and 1.76 for predicting no change", "least_change_taken_as_resolved": "0.95 eV"}, "conduction offset": {"bar": "missed, with a mean error in a change of 0.70 eV, against a bar of 0.35 and 1.42 for predicting no change", "least_change_taken_as_resolved": "0.95 eV"}}}, "warnings": ["The 4f electrons of Pr are held in the core, as for a trivalent atom, by pslibrary's PAW files with an added f projector that was set by agreement with VASP.", "In real Pr₂O₂Te, 4f levels can lie inside this gap, which may then be narrower, and neither code has them.", "Nothing tests how far the two crystals would react in time, or whether this interface could be grown. Other faces, endings or oxygen contents can give very different values."], "caution": "Some of these results are doubtful; see the notes after them.", "substrate": {"formula": "YCuO2", "space_group": "P6_3/mmc", "lattice_lengths_A": [3.519, 3.519, 11.347], "face": "(10-10)", "cells_in_the_ending": 1, "outer_planes_before_relaxing": "CuO₂, Y₂ at 1.0 Å, CuO₂ at 2.0 Å", "on_the_relaxed_bare_face": "each element's outermost atom lies at a depth of 0.0 Å for O, 0.0 Å for Cu and 0.9 Å for Y", "hse06_gap_eV": 3.93, "r2scan_rvv10_gap_without_spin_orbit_coupling_eV": 2.94, "spin_orbit_coupling_included": true, "bare_ionisation_energy_eV": 5.76, "bare_electron_affinity_eV": 1.83}, "film": {"formula": "Pr2O2Te", "space_group": "I4/mmm", "lattice_lengths_A": [4.078, 4.078, 12.969], "face": "(101)", "cells_in_the_ending": 1, "outer_planes_before_relaxing": "Pr, O at 0.4 Å, Te at 1.3 Å, O at 2.3 Å", "on_the_relaxed_bare_face": "each element's outermost atom lies at a depth of 0.0 Å for Pr, 0.0 Å for O and 1.1 Å for Te", "note": "The lattice lengths are the unstrained crystal's, and the bare levels the strained film's.", "hse06_gap_eV": 2.25, "r2scan_rvv10_gap_without_spin_orbit_coupling_eV": 2.06, "spin_orbit_coupling_included": true, "bare_ionisation_energy_eV": 2.94, "bare_electron_affinity_eV": 0.7}, "fit": "3 cells of Pr₂O₂Te(101) on 2 of YCuO₂(10-10), with [1-1-1] along [1-210], in 79.9 Å² and 171 atoms; the film is strained by −0.8% and −3.2% in the plane and +1.1% along its normal", "values": {"valence_offset_eV": 0.91, "conduction_offset_eV": -0.77, "work_of_separation_J_per_m2": 0.96, "shortest_distance_across_A": 2.22, "interface_dipole_eV": -1.91, "alignment": "straddling (type I), with the lower conduction edge in Pr₂O₂Te and the higher valence edge in Pr₂O₂Te"}, "standard_errors": {}, "definitions": {"valence_offset_eV": "The film's valence edge less the substrate's.", "conduction_offset_eV": "The film's conduction edge less the substrate's.", "work_of_separation_J_per_m2": "The energy to part the interface into two relaxed slabs, with the film still strained.", "shortest_distance_across_A": "The shortest distance between an atom of the substrate and one of the film.", "interface_dipole_eV": "How far joining raises the film's levels against the substrate's, from where a common vacuum level puts them."}, "search": ["the learned potential PET-MAD, with D3's dispersion, relaxed 32 placings, and has a work of separation of 0.89 J/m² for this one", "YCuO₂ ends, before relaxing and in one cell of its face, in CuO₂, Y₂ at 1.0 Å, CuO₂ at 2.0 Å", "Pr₂O₂Te ends, before relaxing and in one cell of its face, in Pr, O at 0.4 Å, Te at 1.3 Å, O at 2.3 Å", "the potential has no spin, and was given La in place of Pr"], "other_endings": [], "bonding": "shortest distance across 2.22 Å (O–Y, the film's atom first); contacts within 1.17 times their covalent radii and 0.7 Å of both atoms' shortest: O–Y 2.5 per nm² at 2.22–2.27 Å, Pr–O 3.8 per nm² at 2.38–2.57 Å", "structure": {"cell_A": [[-7.038, 0.0, 0.0], [-3.519, -11.347, 0.0], [0.0, 0.0, 50.4]], "symbols": "Cu O O Y Y Cu O O Cu O O Y Y Cu O O Cu O O Y Y Cu O O Cu O O Y Y Cu O O Cu O O Y Y Cu O O Cu O O Y Y Cu O O Cu O O Y Y Cu O O Cu O O Y Y Cu O O Cu O O Y Y Cu O O Cu O O Y Y Cu O O Cu O O Y Y Cu O O Cu O O Y Y Cu O O Pr O Te O Pr Pr O Te O Pr Pr O Te O Pr Pr O Te O Pr Pr O Te O Pr Pr O Te O Pr Pr O Te O Pr Pr O Te O Pr Pr O Te O Pr Pr O Te O Pr Pr O Te O Pr Pr O Te O Pr Pr O Te O Pr Pr O Te O Pr Pr O Te O Pr", "substrate_atoms": 96, "positions_from_the_learned_potential_A": [[-7.03, -8.51, 6.55], [-7.03, -10.32, 6.52], [-7.04, -6.71, 6.52], [-5.28, -11.17, 7.45], [-5.28, -5.86, 7.45], [-3.52, -2.84, 8.51], [-3.51, -1.03, 8.42], [-3.52, -4.64, 8.42], [-5.28, -8.51, 9.47], [-5.28, -10.32, 9.48], [-5.28, -6.7, 9.48], [-3.52, -0.04, 10.47], [-7.04, -5.63, 10.47], [-5.28, -2.84, 11.49], [-5.28, -1.02, 11.49], [-5.28, -4.65, 11.49], [-7.04, -8.51, 12.5], [-7.04, -10.32, 12.5], [-7.04, -6.7, 12.5], [-1.76, 0.0, 13.52], [-5.28, -5.67, 13.52], [-3.52, -2.84, 14.53], [-3.52, -1.02, 14.53], [-3.52, -4.65, 14.53], [-5.28, -8.51, 15.55], [-5.28, -10.32, 15.55], [-5.28, -6.7, 15.55], [-3.52, 0.0, 16.57], [-7.04, -5.67, 16.57], [-5.28, -2.84, 17.58], [-5.28, -1.02, 17.58], [-5.28, -4.65, 17.58], [-7.03, -8.51, 18.59], [-7.07, -10.32, 18.59], [-7.02, -6.7, 18.6], [-5.33, -11.35, 19.59], [-5.24, -5.67, 19.61], [-3.52, -2.81, 20.68], [-3.55, -1.0, 20.66], [-3.47, -4.61, 20.66], [-5.14, -8.55, 21.53], [-5.34, -10.33, 21.65], [-5.06, -6.75, 21.6], [-3.55, -0.06, 22.81], [-6.97, -6.06, 22.59], [-5.4, -3.03, 23.16], [-5.4, -1.24, 23.36], [-5.38, -4.79, 23.55], [-3.51, -8.51, 6.55], [-3.52, -10.32, 6.52], [-3.52, -6.71, 6.52], [-8.79, -11.17, 7.45], [-8.8, -5.86, 7.45], [-7.04, -2.84, 8.51], [-7.03, -1.03, 8.42], [-7.04, -4.64, 8.42], [-8.8, -8.51, 9.47], [-8.8, -10.32, 9.48], [-8.8, -6.7, 9.48], [-7.04, -0.04, 10.47], [-3.52, -5.63, 10.47], [-1.76, -2.84, 11.49], [-1.76, -1.02, 11.49], [-1.76, -4.65, 11.49], [-3.52, -8.51, 12.5], [-3.52, -10.32, 12.5], [-3.52, -6.7, 12.5], [-5.28, 0.0, 13.52], [-8.8, -5.67, 13.52], [-7.04, -2.84, 14.53], [-7.04, -1.02, 14.53], [-7.04, -4.65, 14.53], [-8.8, -8.51, 15.55], [-8.8, -10.32, 15.55], [-8.8, -6.7, 15.55], [-7.04, 0.0, 16.57], [-3.52, -5.67, 16.57], [-1.76, -2.84, 17.58], [-1.76, -1.02, 17.58], [-1.76, -4.65, 17.58], [-3.52, -8.52, 18.62], [-3.54, -10.32, 18.61], [-3.5, -6.7, 18.6], [-5.28, -0.0, 19.61], [-8.78, -5.68, 19.61], [-7.03, -2.93, 20.67], [-7.08, -1.1, 20.55], [-7.01, -4.75, 20.67], [-8.93, -8.56, 21.61], [-8.85, -10.35, 21.68], [-8.9, -6.76, 21.64], [-0.09, -0.15, 22.49], [-3.44, -5.46, 22.68], [-1.63, -2.91, 23.47], [-1.75, -1.11, 23.48], [-1.51, -4.71, 23.59], [-2.9, -5.94, 43.88], [-4.5, -7.52, 43.75], [-7.04, -4.72, 42.76], [-3.56, -5.74, 41.74], [-5.3, -7.28, 41.45], [-8.95, -6.24, 40.07], [-3.66, -7.78, 39.76], [-5.99, -5.03, 38.76], [-2.45, -6.08, 37.78], [-4.17, -7.65, 37.42], [-7.81, -6.53, 36.16], [-8.36, -4.33, 35.8], [-4.83, -5.37, 34.82], [-8.33, -6.42, 33.85], [-1.83, -4.21, 33.49], [-6.65, -6.87, 32.22], [-7.2, -4.67, 31.86], [-3.66, -5.71, 30.89], [-7.15, -6.78, 29.9], [-7.72, -4.5, 29.51], [-5.48, -7.26, 28.35], [-6.13, -5.16, 27.84], [-2.67, -6.05, 26.93], [-6.91, -6.92, 24.66], [-6.87, -4.7, 25.57], [-4.08, -9.72, 43.88], [-5.67, -11.3, 43.75], [-8.21, -8.51, 42.76], [-4.73, -9.53, 41.74], [-6.47, -11.06, 41.45], [-10.13, -10.03, 40.07], [-1.32, -0.21, 39.76], [-7.16, -8.81, 38.76], [-3.62, -9.86, 37.78], [-1.82, -0.08, 37.42], [-8.99, -10.31, 36.16], [-9.53, -8.11, 35.8], [-6.0, -9.15, 34.82], [-9.5, -10.2, 33.85], [-3.0, -7.99, 33.49], [-7.83, -10.65, 32.22], [-8.37, -8.45, 31.86], [-4.84, -9.49, 30.89], [-8.3, -10.49, 29.9], [-8.88, -8.28, 29.52], [-6.61, -11.01, 28.34], [-7.2, -8.78, 27.78], [-3.85, -9.78, 26.83], [-7.66, -10.66, 24.91], [-8.06, -8.57, 25.56], [-1.73, -2.16, 43.88], [-3.32, -3.74, 43.75], [-5.87, -0.94, 42.76], [-2.39, -1.96, 41.74], [-4.13, -3.5, 41.45], [-7.78, -2.46, 40.07], [-2.49, -4.0, 39.76], [-4.81, -1.24, 38.76], [-1.28, -2.29, 37.78], [-2.99, -3.87, 37.42], [-6.64, -2.75, 36.16], [-7.19, -0.54, 35.8], [-3.65, -1.58, 34.82], [-7.15, -2.63, 33.85], [-0.66, -0.42, 33.49], [-5.48, -3.09, 32.22], [-6.03, -0.88, 31.86], [-2.49, -1.93, 30.89], [-5.99, -2.97, 29.86], [-6.51, -0.72, 29.54], [-4.38, -3.47, 28.12], [-4.8, -1.08, 27.91], [-1.44, -2.2, 27.03], [-5.21, -3.16, 26.07], [-5.64, -1.0, 25.71]], "relaxed_positions_A": [[-7.03, -8.51, 6.55], [-7.03, -10.32, 6.52], [-7.04, -6.71, 6.52], [-5.28, -11.17, 7.45], [-5.28, -5.86, 7.45], [-3.52, -2.84, 8.51], [-3.51, -1.03, 8.42], [-3.52, -4.64, 8.42], [-5.28, -8.51, 9.47], [-5.28, -10.32, 9.48], [-5.28, -6.7, 9.48], [-3.52, -0.04, 10.47], [-7.04, -5.63, 10.47], [-5.28, -2.84, 11.49], [-5.28, -1.02, 11.49], [-5.28, -4.65, 11.49], [-7.04, -8.51, 12.5], [-7.04, -10.32, 12.5], [-7.04, -6.7, 12.5], [-1.76, 0.0, 13.52], [-5.28, -5.67, 13.52], [-3.52, -2.84, 14.53], [-3.52, -1.02, 14.53], [-3.52, -4.65, 14.53], [-5.28, -8.51, 15.55], [-5.28, -10.32, 15.55], [-5.28, -6.7, 15.55], [-3.52, 0.0, 16.57], [-7.04, -5.67, 16.57], [-5.28, -2.84, 17.58], [-5.28, -1.02, 17.58], [-5.28, -4.65, 17.58], [-7.04, -8.51, 18.59], [-7.07, -10.31, 18.58], [-7.02, -6.7, 18.6], [-5.34, -11.34, 19.6], [-5.24, -5.66, 19.62], [-3.54, -2.79, 20.71], [-3.56, -0.99, 20.66], [-3.48, -4.6, 20.65], [-5.13, -8.54, 21.53], [-5.34, -10.32, 21.64], [-5.05, -6.75, 21.59], [-3.56, -0.03, 22.83], [-6.97, -6.08, 22.6], [-5.43, -3.01, 23.15], [-5.4, -1.22, 23.33], [-5.4, -4.79, 23.51], [-3.51, -8.51, 6.55], [-3.52, -10.32, 6.52], [-3.52, -6.71, 6.52], [-8.79, -11.17, 7.45], [-8.8, -5.86, 7.45], [-7.04, -2.84, 8.51], [-7.03, -1.03, 8.42], [-7.04, -4.64, 8.42], [-8.8, -8.51, 9.47], [-8.8, -10.32, 9.48], [-8.8, -6.7, 9.48], [-7.04, -0.04, 10.47], [-3.52, -5.63, 10.47], [-1.76, -2.84, 11.49], [-1.76, -1.02, 11.49], [-1.76, -4.65, 11.49], [-3.52, -8.51, 12.5], [-3.52, -10.32, 12.5], [-3.52, -6.7, 12.5], [-5.28, 0.0, 13.52], [-8.8, -5.67, 13.52], [-7.04, -2.84, 14.53], [-7.04, -1.02, 14.53], [-7.04, -4.65, 14.53], [-8.8, -8.51, 15.55], [-8.8, -10.32, 15.55], [-8.8, -6.7, 15.55], [-7.04, 0.0, 16.57], [-3.52, -5.67, 16.57], [-1.76, -2.84, 17.58], [-1.76, -1.02, 17.58], [-1.76, -4.65, 17.58], [-3.53, -8.51, 18.62], [-3.54, -10.32, 18.61], [-3.5, -6.7, 18.59], [-5.29, -0.0, 19.62], [-8.78, -5.68, 19.62], [-7.03, -2.93, 20.7], [-7.09, -1.11, 20.53], [-7.02, -4.76, 20.67], [-8.96, -8.55, 21.62], [-8.87, -10.33, 21.66], [-8.92, -6.76, 21.64], [-0.1, -0.17, 22.47], [-3.45, -5.44, 22.68], [-1.62, -2.9, 23.44], [-1.77, -1.11, 23.46], [-1.5, -4.71, 23.58], [-2.86, -5.94, 43.83], [-4.45, -7.52, 43.7], [-6.99, -4.72, 42.71], [-3.51, -5.74, 41.7], [-5.25, -7.28, 41.41], [-8.91, -6.24, 40.03], [-3.62, -7.78, 39.71], [-5.94, -5.02, 38.71], [-2.41, -6.07, 37.73], [-4.12, -7.65, 37.38], [-7.77, -6.53, 36.11], [-8.31, -4.32, 35.75], [-4.78, -5.36, 34.77], [-8.28, -6.41, 33.8], [-1.79, -4.2, 33.44], [-6.61, -6.87, 32.18], [-7.15, -4.66, 31.82], [-3.62, -5.71, 30.84], [-7.09, -6.77, 29.87], [-7.65, -4.51, 29.48], [-5.42, -7.25, 28.32], [-6.09, -5.16, 27.76], [-2.61, -6.05, 27.01], [-6.89, -6.92, 24.66], [-6.87, -4.7, 25.53], [-4.03, -9.72, 43.83], [-5.62, -11.3, 43.7], [-8.17, -8.5, 42.71], [-4.69, -9.52, 41.7], [-6.43, -11.06, 41.41], [-10.08, -10.02, 40.03], [-1.27, -0.21, 39.71], [-7.11, -8.81, 38.71], [-3.58, -9.86, 37.73], [-1.77, -0.08, 37.38], [-8.94, -10.31, 36.11], [-9.49, -8.11, 35.75], [-5.95, -9.15, 34.77], [-9.45, -10.2, 33.8], [-2.96, -7.99, 33.44], [-7.78, -10.65, 32.18], [-8.33, -8.45, 31.82], [-4.79, -9.49, 30.84], [-8.24, -10.5, 29.86], [-8.81, -8.28, 29.5], [-6.57, -11.02, 28.3], [-7.15, -8.78, 27.75], [-3.81, -9.77, 26.84], [-7.66, -10.65, 24.91], [-8.04, -8.55, 25.63], [-1.68, -2.15, 43.83], [-3.28, -3.74, 43.7], [-5.82, -0.94, 42.71], [-2.34, -1.96, 41.7], [-4.08, -3.49, 41.41], [-7.73, -2.46, 40.03], [-2.45, -3.99, 39.71], [-4.77, -1.24, 38.71], [-1.23, -2.29, 37.73], [-2.95, -3.86, 37.38], [-6.6, -2.75, 36.11], [-7.14, -0.54, 35.75], [-3.61, -1.58, 34.77], [-7.11, -2.63, 33.8], [-0.61, -0.42, 33.44], [-5.43, -3.09, 32.18], [-5.98, -0.88, 31.82], [-2.45, -1.92, 30.84], [-5.91, -2.98, 29.81], [-6.43, -0.74, 29.51], [-4.37, -3.46, 28.01], [-4.76, -1.09, 27.84], [-1.38, -2.22, 27.08], [-5.19, -3.16, 25.95], [-5.65, -0.98, 25.69]], "largest_force_eV_per_A": 0.023}, "notes_on_the_results": {"warnings": ["The joined cell has rearranged, moving an atom of O in Pr₂O₂Te by 1.6 Å, and another search could end elsewhere."]}, "run_times": ["structure search with the learned potential PET-MAD and D3 (171 atoms): 299 s on 16 vCPUs (Intel Xeon).", "r²SCAN+rVV10 potentials and edges of a bulk crystal in our DFT code, 2 runs (5 to 8 atoms): 6 s each on 16 vCPUs (AMD EPYC).", "HSE06 band edges of a bulk crystal in our DFT code (8 atoms): 12 s on 16 vCPUs (AMD EPYC).", "HSE06 band edges of a bulk crystal in our DFT code (5 atoms): 37 s on 16 vCPUs (Intel Xeon).", "r²SCAN+rVV10 relaxation of a slab in our DFT code, 3 runs (75 to 171 atoms): 184 to 1,739 s each on 16 vCPUs (Intel Xeon).", "r²SCAN+rVV10 single point of a slab in our DFT code, 3 runs (75 to 171 atoms): 87 to 461 s each on 16 vCPUs (Intel Xeon)."]}